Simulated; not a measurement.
{"series": "Adsorption of AlMe2(OiPr) on bare oxides", "what_changes": "the oxide", "about": "These values are gathered from the members' own records, and the series may have further members that aren't given here. A pair of members is compared in the methods that have both. The methods disagree on it if two put it in opposite orders, each by more than any stated margin, and it's otherwise too close to tell if one is within that margin. Signs are counted likewise. A percentage is null where the mean size is within the margin. Agreement between methods doesn't show that they're right.", "quantities": [{"quantity": "adsorption energy, in eV", "methods_and_checks": ["Plane-wave PAW DFT, with one adsorbate in a periodic slab's cell. A learned potential proposed the poses, r²SCAN+rVV10 relaxed the best, and the other functionals took its lowest structure, which they relaxed again on metals and left as it was elsewhere, so another form may be lower in them. Each value is for the lowest structure found in which the adsorbate stays whole, counted from the clean slab and the free adsorbate, and is negative for binding. A member that reacted in every start, or in effect in its lowest structure, is missing. Reactions weren't searched for and no barrier was calculated, so a member with no remark on a lower product may be only metastable too. Members can also differ in their cell, as each one's coverage shows, and unlike surfaces in their slab's thickness and in how fully they're ended."], "members": [{"member": "bare MgO(100)", "note": "0.7 per nm²; Al bonded to the surface's O at 1.83 Å; counted from the monomer, though its vapour can be largely dimers; its class is unchecked against measurements", "r²SCAN+rVV10": -2.69, "rev-vdW-DF2": -2.25, "RPBE-D3": -2.56, "HSE06-D3": -3.03, "ωB97M-V": -2.69}, {"member": "bare α-Al₂O₃(0001)", "note": "0.7 per nm²; O bonded to the surface's Al at 1.85 Å; counted from the monomer, though its vapour can be largely dimers; the search also met a lower product of a reaction, at -5.14 eV in r²SCAN+rVV10; its class is unchecked against measurements", "r²SCAN+rVV10": -5.09, "rev-vdW-DF2": -4.58, "RPBE-D3": -4.45, "HSE06-D3": -5.21, "ωB97M-V": -5.04}, {"member": "bare α-quartz SiO₂(0001), closed by siloxane bridges", "note": "0.7 per nm²; Al bonded to the surface's O at 1.96 Å; counted from the monomer, though its vapour can be largely dimers; its class is unchecked against measurements", "r²SCAN+rVV10": -1.07, "rev-vdW-DF2": -0.88, "RPBE-D3": -0.72, "HSE06-D3": -1.13, "ωB97M-V": -1.15}, {"member": "bare anatase TiO₂(101)", "note": "0.9 per nm²; O bonded to the surface's Ti at 2.03 Å; counted from the monomer, though its vapour can be largely dimers; its class is unchecked against measurements", "r²SCAN+rVV10": -2.68, "rev-vdW-DF2": -2.29, "RPBE-D3": -2.32, "HSE06-D3": -2.74, "ωB97M-V": -2.69}, {"member": "bare Cu₂O(111)", "note": "0.8 per nm²; O bonded to the surface's Cu at 1.88 Å; counted from another form of the clean slab, 0.11 eV below its first in r²SCAN+rVV10; counted from the monomer, though its vapour can be largely dimers; the search also met a lower product of a reaction, at -3.72 eV in r²SCAN+rVV10; its class is unchecked against measurements", "r²SCAN+rVV10": -3.07, "rev-vdW-DF2": -2.62, "RPBE-D3": -2.86, "HSE06-D3": -3.38, "ωB97M-V": -3.32}, {"member": "bare wurtzite ZnO(10-10)", "note": "0.7 per nm²; Al bonded to the surface's O at 1.83 Å; counted from the monomer, though its vapour can be largely dimers; its class is unchecked against measurements", "r²SCAN+rVV10": -3.25, "rev-vdW-DF2": -2.8, "RPBE-D3": -3.01, "HSE06-D3": -3.31, "ωB97M-V": -3.29}, {"member": "bare β-Ga₂O₃(010)", "note": "0.7 per nm²; Al bonded to the surface's O at 1.78 Å; counted from a metastable form of the clean slab; counted from the monomer, though its vapour can be largely dimers; the search also met a lower product of a reaction, at -6.47 eV in r²SCAN+rVV10; its class is unchecked against measurements", "r²SCAN+rVV10": -4.34, "rev-vdW-DF2": -3.79, "RPBE-D3": -3.52, "HSE06-D3": -4.34, "ωB97M-V": -4.36}, {"member": "bare bixbyite Y₂O₃(111)", "note": "0.5 per nm²; O bonded to the surface's Y at 2.38 Å; counted from the monomer, though its vapour can be largely dimers; its class is unchecked against measurements", "r²SCAN+rVV10": -3.78, "rev-vdW-DF2": -3.33, "RPBE-D3": -3.27, "HSE06-D3": -4.0, "ωB97M-V": -3.86}, {"member": "bare monoclinic ZrO₂(-111)", "note": "0.8 per nm²; O bonded to the surface's Zr at 2.18 Å; counted from the monomer, though its vapour can be largely dimers; its class is unchecked against measurements", "r²SCAN+rVV10": -3.37, "rev-vdW-DF2": -2.9, "RPBE-D3": -2.79, "HSE06-D3": -3.6, "ωB97M-V": -3.47}, {"member": "bare bixbyite In₂O₃(111)", "note": "0.6 per nm²; Al bonded to the surface's O at 1.81 Å; counted from the monomer, though its vapour can be largely dimers; the search also met a lower product of a reaction, at -3.37 eV in r²SCAN+rVV10; that product may have a partly filled band, so its energy may depend more than usual on the coverage; its class is unchecked against measurements; its own record has a doubt", "r²SCAN+rVV10": -3.27, "rev-vdW-DF2": -2.77, "RPBE-D3": -2.59, "HSE06-D3": -3.34, "ωB97M-V": -3.3}, {"member": "bare rutile SnO₂(110)", "note": "0.8 per nm²; Al bonded to the surface's O at 1.84 Å; counted from the monomer, though its vapour can be largely dimers; the search also met a lower product of a reaction, at -4.30 eV in r²SCAN+rVV10; that product may have a partly filled band, so its energy may depend more than usual on the coverage; its class is unchecked against measurements; its own record has a doubt", "r²SCAN+rVV10": -3.59, "rev-vdW-DF2": -3.03, "RPBE-D3": -2.78, "HSE06-D3": -3.6}, {"member": "bare hexagonal La₂O₃(0001)", "note": "0.8 per nm²; O bonded to the surface's La at 2.54 Å; counted from the monomer, though its vapour can be largely dimers; its class is unchecked against measurements", "r²SCAN+rVV10": -3.11, "rev-vdW-DF2": -2.67, "RPBE-D3": -2.53, "HSE06-D3": -3.45, "ωB97M-V": -3.16}, {"member": "bare monoclinic HfO₂(-111)", "note": "0.8 per nm²; O bonded to the surface's Hf at 2.18 Å; counted from the monomer, though its vapour can be largely dimers; its class is unchecked against measurements", "r²SCAN+rVV10": -3.51, "rev-vdW-DF2": -2.98, "RPBE-D3": -2.81, "HSE06-D3": -3.62, "ωB97M-V": -3.61}], "agreement": {"margin": 0.05, "all methods": {"on_each_member's_sign": {"agree": 13, "disagree": 0}, "on_each_pair's_order": {"agree": 60, "disagree": 10, "too_close_to_tell": 8}}, "rev-vdW-DF2 against r²SCAN+rVV10": {"on_each_member's_sign": {"agree": 13, "disagree": 0}, "on_each_pair's_order": {"agree": 74, "disagree": 0, "too_close_to_tell": 4}, "mean_difference": 0.456, "mean_absolute_difference_as_percent_of_the_mean_size": 13.8, "mean_absolute_difference_in_changes_between_members_as_percent_of_their_mean_size": 9.4}, "RPBE-D3 against r²SCAN+rVV10": {"on_each_member's_sign": {"agree": 13, "disagree": 0}, "on_each_pair's_order": {"agree": 63, "disagree": 6, "too_close_to_tell": 9}, "mean_difference": 0.508, "mean_absolute_difference_as_percent_of_the_mean_size": 15.4, "mean_absolute_difference_in_changes_between_members_as_percent_of_their_mean_size": 27.0}, "HSE06-D3 against r²SCAN+rVV10": {"on_each_member's_sign": {"agree": 13, "disagree": 0}, "on_each_pair's_order": {"agree": 68, "disagree": 3, "too_close_to_tell": 7}, "mean_difference": -0.148, "mean_absolute_difference_as_percent_of_the_mean_size": 4.5, "mean_absolute_difference_in_changes_between_members_as_percent_of_their_mean_size": 14.2}, "ωB97M-V against r²SCAN+rVV10": {"on_each_member's_sign": {"agree": 12, "disagree": 0}, "on_each_pair's_order": {"agree": 61, "disagree": 0, "too_close_to_tell": 5}, "mean_difference": -0.0592, "mean_absolute_difference_as_percent_of_the_mean_size": 2.1, "mean_absolute_difference_in_changes_between_members_as_percent_of_their_mean_size": 7.6}}}]}